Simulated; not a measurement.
{"formula": "Ti2PS10", "space_group": "P2_12_12", "property": "Bader charges", "method": {"name": "r²SCAN+rVV10, with Bader's analysis of the density", "program": "our DFT code", "known_error": "In our tests on over 100 crystals, our DFT code's and VASP's mean charges of an element differed by 0.01 e in the median, and by about 0.3 e at most, in perchlorates, where our DFT code's match a calculation with all the electrons."}, "notes": ["Sites are numbered by element in the order of the structure's list, and are given only where an element's atoms differ by 0.05 e or more.", "A Bader charge is not an oxidation state: in a salt it's usually smaller, and in an alloy it also counts how the atoms share the space.", "Our own script averages the atoms' charges, and gives any maximum of the density on a bond between two like atoms of a non-metal or metalloid to those atoms."], "caution": "The crystal's structure or ground state is in some doubt; see the notes after the results.", "values": {"mean_charges_e": {"Ti": 1.77, "P": 1.6, "S": -0.51}, "charges_of_unlike_sites_e": {"S1": -0.8, "S2": -0.4, "S3": -0.45, "S4": -0.26, "S5": -0.81, "S6": -0.4, "S7": -0.4, "S8": -0.8, "S9": -0.4, "S10": -0.41}, "mean_basin_volumes_Å3": {"Ti": 8.8, "P": 10.0, "S": 26.1}}, "structure": {"cell": {"a": 13.092, "b": 13.19, "c": 7.198}, "sites": [["Ti", "4c", 0.0727, 0.2384, 0.4281], ["Ti", "4c", 0.201, 0.7521, 0.4262], ["P", "4c", 0.0593, 0.6595, 0.1102], ["S", "4c", 0.0603, 0.6212, 0.389], ["S", "4c", 0.0661, 0.8205, 0.6437], ["S", "4c", 0.0686, 0.8828, 0.3829], ["S", "4c", 0.072, 0.5323, 0.9334], ["S", "4c", 0.0688, 0.2605, 0.0719], ["S", "4c", 0.1456, 0.3515, 0.6677], ["S", "4c", 0.1708, 0.1114, 0.5986], ["S", "4c", 0.1925, 0.731, 0.0677], ["S", "4c", 0.1982, 0.3789, 0.405], ["S", "4c", 0.2265, 0.1361, 0.3365]], "relaxed_in": "r²SCAN+rVV10", "starting_structure": "a guess, made by putting other elements into another crystal's structure, and relaxing or resizing it with learned potentials"}, "ground_state": {"method": "r²SCAN+rVV10", "program": "our DFT code", "energy_above_hull_meV_per_atom": 8, "magnetic_order": "none"}, "notes_on_the_results": {"notes": ["The basins leave out 7% of the cell, where the density is under 0.001 electrons per bohr³.", "The remaining notes are on the crystal's structure and ground state.", "At its size, the gap in r²SCAN+rVV10 is typically 20 to 40% too narrow, by our tests, and can be under half the real one."]}, "run_times": {"this_property": ["Our DFT code, r²SCAN+rVV10 single point with Bader charges (52 atoms, 32 k-points): 68 s on 16 vCPUs (AMD EPYC)."]}}